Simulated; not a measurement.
{"series": "Thermal ALD on Ru(0001) from RuOF4", "what_changes": "the co-reactant", "about": "These values are gathered from the members' own records, and the series may have further members that aren't given here. A pair of members is compared in the methods that have both. The methods disagree on it if two put it in opposite orders, each by more than any stated margin, and it's otherwise too close to tell if one is within that margin. Signs are counted likewise. A percentage is null where the mean size is within the margin. Agreement between methods doesn't show that they're right.", "quantities": [{"quantity": "the lowest temperature at which the film grows, limited or not, in K", "methods_and_checks": ["Our own mean-field simulations of thermal ALD on one face of the film, every 25 °C from 50 to 650 °C, with rate constants from plane-wave DFT: rev-vdW-DF2's structures and vibrations, and each functional's single points. The model has only the film's own surface and buries free carbon only where a quantity says so, so it can miss the decomposition that ends a real window. It assumes that by-products never return, so that an uphill cycle can run, that a dose of Si or B limits itself, and that just one layer of a compound film can react in a cycle, and mixes freely. It also assumes that H and a co-reactant's own species don't crowd the precursor's, though in DFT's layers they do. Many windows rest on that, so a note gives rev-vdW-DF2's value with shared crowding where it differs. Each cycle has its own list of steps, whose choice can change a carbon-bearing precursor's growth hundreds of times, and decide whether there is any. A full layer can jam, since a step's products need their whole size in it, which can give a false lack of growth. Growth can be very sensitive to those sizes: making one residue 7% smaller cut one cycle's a hundredfold, and giving fragments that differ only in H their own sizes, in place of one, moved some onsets by over 200 K, in several functionals alike. Growth counts as the film's where it's near its composition, the precursor doesn't go on depositing with its residues, and no one foreign solid stays favoured, with over one atom a nm² of its foreign elements on the face, through all the doses (in unlimited growth, the precursor's) of the last cycle, or of most of the last ones where they swing. One usually is after some dose, so a real film may be impure. Growth doesn't count as self-limited where a longer dose of the precursor, or of a co-reactant with Al or Zn, was found to raise the deposit steeply, to several layers. All four functionals put every checked deposition from a halide, a carbonyl or RuO4 too far uphill, by about half of its enthalpy's mean size, so a lack of growth, or etching, may be false even where they agree. This model missed our pass mark against published processes (70% of each outcome right, and temperatures within 50 K, better than guessing their median and 75% in order). So did an earlier version, whose cases guided its changes. It ran at its own doses, on flat faces, and is fitted to no case, but wasn't built blind to any. Growth counted, self-limited or not, at any temperature that the paper tried, unless one foreign solid stayed favoured. The figures are rev-vdW-DF2's. Its new cases are too few for a pass. Of 6 processes that grew the metal, it grew it in 3, but all of those are just old cases with one more dose. In 6 that grew an oxide or a nitride, it grew no metal, but nothing else either. For 7 precursors, its temperatures of decomposition were a mean 219 K from the published ones (42% of the absolute temperature; +162 K with its sign), or 120 K (23%; +40 K) if their carbon can become graphite, against 85 K for guessing their median. Many of the published ones are only upper bounds, and one is disputed. On the old cases, which are no test of the changes, it grew the metal in 19 of the 24 that did (RPBE in 4, and rev-vdW-DF2 in 2 if every adsorbate crowds every other), and wrongly in 3 of the 11 that didn't. It was off by 78 K (16%; +58 K) in 18 lowest reported temperatures of growth, against 47 K for guessing, and by 267 K (50%; +255 K) in 8 of decomposition, or 126 K (24%; +37 K) with graphite, against 86 K. Temperatures outside 50 to 650 °C count as those ends, and without graphite 9 of the 15 precursors didn't decompose below 650 °C. Most of the processes that grew the metal burn the ligands of Ru, Rh or Ir, and none confirms the model's growth from a chloride, or of a silicide or an aluminide. The model also missed our pass mark on published processes for Co, Cu, Ni, Pt, W and four nitrides, with no silicide or aluminide among them. They were listed beforehand, but the model was then changed after runs on closely related cycles, and a few weren't calculated. In rev-vdW-DF2 it grew the metal in 13 of 15 that did (7 if every adsorbate crowds every other, and 4 in RPBE), though two of those were only a Cu precursor's own decomposition. The count stayed at 13 until more of nitrogen's steps were added, which made it 14, but that came after these results had been seen, so the gain is no test. It grew the metal in just 2 of 12 more that had been set aside as poorer tests. It grew a conducting nitride in 2 of 10 that did, and only from 450 °C. Of 28 that gave an oxide, another nitride or nothing, it wrongly grew the conductor in 11 (4 with that crowding), and nothing in 14. With O₂ or O₃ as the only co-reactant, all 12 processes of Co, Cu, Ni and W really gave oxides, but it gave the metal in 7. It was off by a mean 122 K (23% of the absolute temperature; +89 K with its sign) in 11 lowest reported temperatures of growth, most of all on the nitrides, against 79 K for guessing their median. In 11 temperatures of decomposition, many only bounds and none on Cu or Ni, it was off by 264 K (51%; +264 K), or 135 K (26%; +84 K) with graphite, against 66 K. Those figures count as 650 °C the 2 that didn't grow below that, and the 7 that didn't decompose (1 with graphite)."], "members": [{"member": "(CH3)2NNH2", "note": "None up to 923 K in RPBE. At 600 °C rev-vdW-DF2 favours solid RuO2 after RuOF4, by 0.22 eV an atom; and C after (CH3)2NNH2, by 0.53 eV an atom. The model keeps such atoms on top, for another dose to remove, so a real film may be less pure, or that solid. That rate is an upper bound, and the pressure can be several powers of ten off, so any etching, onset or end of growth there is unsure. Up to 400 °C the film is etched as RuOF3 (which is assumed to be as volatile as MoOF3) in only some functionals (350 to 400 °C in RPBE), so that may be their error.", "rev-vdW-DF2": 873.0, "r²SCAN+rVV10": 873.0, "optB88-vdW": 848.0}, {"member": "(CH3)3CNH2", "note": "None up to 923 K in RPBE. At 600 °C rev-vdW-DF2 favours solid RuO2 after RuOF4, by 0.22 eV an atom; and C after (CH3)3CNH2, by 0.96 eV an atom. The model keeps such atoms on top, for another dose to remove, so a real film may be less pure, or that solid. That rate is an upper bound, and the pressure can be several powers of ten off, so any etching, onset or end of growth there is unsure. Up to 400 °C the film is etched as RuOF3 (which is assumed to be as volatile as MoOF3) in only some functionals (350 to 400 °C in RPBE), so that may be their error.", "rev-vdW-DF2": 873.0, "r²SCAN+rVV10": 898.0, "optB88-vdW": 848.0}, {"member": "Al(CH3)3", "note": "None up to 923 K in r²SCAN+rVV10 and optB88-vdW. With shared crowding, 873 K. How much of it would form wasn't calculated. At 350 °C rev-vdW-DF2 favours solid AlF3 after RuOF4, by 1.95 eV an atom; and C after Al(CH3)3, by 1.14 eV an atom. The model keeps such atoms on top, for another dose to remove, so a real film may be less pure, or that solid. That rate is an upper bound, and the pressure can be several powers of ten off, so any etching, onset or end of growth there is unsure. ", "RPBE": 598.0}, {"member": "AlH3(N(CH3)3)", "note": "None up to 923 K in rev-vdW-DF2, r²SCAN+rVV10, optB88-vdW and RPBE. That rate is an upper bound, and the pressure can be several powers of ten off, so any etching, onset or end of growth there is unsure. At 275 to 300 °C in rev-vdW-DF2 the cycles don't settle, but swing, and their mean is given. Such swings need the model's uniform layer, and may not be real."}, {"member": "B2H6", "note": "None up to 923 K in rev-vdW-DF2, r²SCAN+rVV10 and optB88-vdW. How much of it would form wasn't calculated. That rate is an upper bound, and the pressure can be several powers of ten off, so any etching, onset or end of growth there is unsure. At 350 °C in rev-vdW-DF2; 150 °C in optB88-vdW the cycles don't settle, but swing, and their mean is given. Such swings need the model's uniform layer, and may not be real.", "RPBE": 598.0}, {"member": "CH3CH(CH3)OH", "note": "None up to 923 K in r²SCAN+rVV10 and RPBE. With shared crowding, 898 K. At 600 °C rev-vdW-DF2 favours solid RuO2 after RuOF4, by 0.22 eV an atom; and C after CH3CH(CH3)OH, by 0.78 eV an atom. The model keeps such atoms on top, for another dose to remove, so a real film may be less pure, or that solid. That rate is an upper bound, and the pressure can be several powers of ten off, so any etching, onset or end of growth there is unsure. Up to 400 °C the film is etched as RuOF3 (which is assumed to be as volatile as MoOF3) in only some functionals (350 to 400 °C in RPBE), so that may be their error.", "rev-vdW-DF2": 873.0, "optB88-vdW": 873.0}, {"member": "CH3CH2I and then H2", "note": "None up to 923 K in RPBE. At 375 °C rev-vdW-DF2 favours solid RuO2 after RuOF4, by 0.37 eV an atom; and RuO2 after CH3CH2I, by 0.32 eV an atom. The model keeps such atoms on top, for another dose to remove, so a real film may be less pure, or that solid. That rate is an upper bound, and the pressure can be several powers of ten off, so any etching, onset or end of growth there is unsure. At 150 °C in r²SCAN+rVV10 the cycles don't settle, but swing, and their mean is given. Such swings need the model's uniform layer, and may not be real. Up to 400 °C the film is etched as RuF4 (which is assumed to be as volatile as RhF4) in only some functionals (325 to 400 °C in RPBE), so that may be their error.", "r²SCAN+rVV10": 448.0, "optB88-vdW": 423.0}, {"member": "CH3CH2OH", "note": "None up to 923 K in RPBE. The cycles already deposit from 473 K in r²SCAN+rVV10 (solid C) and 448 K in optB88-vdW (solid C), and only the favouring of that solid keeps this from counting. How much of it would form wasn't calculated. At 500 °C rev-vdW-DF2 favours solid RuO2 after RuOF4, by 0.31 eV an atom. The model keeps such atoms on top, for another dose to remove, so a real film may be less pure, or that solid. That rate is an upper bound, and the pressure can be several powers of ten off, so any etching, onset or end of growth there is unsure. At 500 °C in optB88-vdW the cycles don't settle, but swing, and their mean is given. Such swings need the model's uniform layer, and may not be real. Up to 400 °C the film is etched as RuOF3 (which is assumed to be as volatile as MoOF3) in only some functionals (350 to 400 °C in RPBE), so that may be their error.", "r²SCAN+rVV10": 873.0}, {"member": "CH3OH", "note": "None up to 923 K in RPBE. With shared crowding, 723 K. At 475 °C, in most or all of the last cycles, rev-vdW-DF2 favours solid RuO2 after RuOF4, by 0.32 eV an atom; and C after CH3OH, by 0.32 eV an atom. The model keeps such atoms on top, for another dose to remove, so a real film may be less pure, or that solid. That rate is an upper bound, and the pressure can be several powers of ten off, so any etching, onset or end of growth there is unsure. Up to 400 °C the film is etched as RuF4 (which is assumed to be as volatile as RhF4) in only some functionals (325 °C in RPBE), so that may be their error. Up to 400 °C the film is etched as RuOF3 (which is assumed to be as volatile as MoOF3) in only some functionals (350 to 400 °C in RPBE), so that may be their error. Whether the film grows up to 400 °C in rev-vdW-DF2 is reversed if a metal atom can join or leave the film with one halogen, as at a kink.", "rev-vdW-DF2": 748.0, "r²SCAN+rVV10": 473.0, "optB88-vdW": 448.0}, {"member": "CO", "note": "None up to 923 K in RPBE. At 375 °C rev-vdW-DF2 favours solid RuO2 after RuOF4, by 0.37 eV an atom. The model keeps such atoms on top, for another dose to remove, so a real film may be less pure, or that solid. That rate is an upper bound, and the pressure can be several powers of ten off, so any etching, onset or end of growth there is unsure. Up to 400 °C the film is etched as RuF4 (which is assumed to be as volatile as RhF4) in only some functionals (350 to 400 °C in RPBE), so that may be their error. At 150 °C in optB88-vdW the face grows under a layer of RuF3*, whose volatility is assumed and whose size is rough, so that growth may be false.", "optB88-vdW": 423.0}, {"member": "H2", "note": "None up to 923 K in RPBE. At 375 °C rev-vdW-DF2 favours solid RuO2 after RuOF4, by 0.37 eV an atom. The model keeps such atoms on top, for another dose to remove, so a real film may be less pure, or that solid. That rate is an upper bound, and the pressure can be several powers of ten off, so any etching, onset or end of growth there is unsure. Up to 400 °C the film is etched as RuF4 (which is assumed to be as volatile as RhF4) in only some functionals (350 to 400 °C in RPBE), so that may be their error.", "r²SCAN+rVV10": 448.0, "optB88-vdW": 423.0}, {"member": "H2O", "note": "None up to 923 K in rev-vdW-DF2, r²SCAN+rVV10, optB88-vdW and RPBE. That rate is an upper bound, and the pressure can be several powers of ten off, so any etching, onset or end of growth there is unsure. Up to 400 °C the film is etched as RuO4 in only some functionals (325 °C in RPBE), so that may be their error. Up to 400 °C the film is etched as RuOF3 (which is assumed to be as volatile as MoOF3) in only some functionals (350 to 400 °C in RPBE), so that may be their error."}, {"member": "HCHO", "note": "None up to 923 K in RPBE. With shared crowding, 873 K. At 350 °C rev-vdW-DF2 favours solid RuO2 after RuOF4, by 0.37 eV an atom; and C after HCHO, by 0.23 eV an atom. The model keeps such atoms on top, for another dose to remove, so a real film may be less pure, or that solid. Its outcome depends on steps whose tops weren't found. That rate is an upper bound, and the pressure can be several powers of ten off, so any etching, onset or end of growth there is unsure. Up to 400 °C the film is etched as RuOF3 (which is assumed to be as volatile as MoOF3) in only some functionals (350 to 400 °C in RPBE), so that may be their error.", "rev-vdW-DF2": 373.0, "r²SCAN+rVV10": 448.0, "optB88-vdW": 423.0}, {"member": "HCOOH", "note": "None up to 923 K in r²SCAN+rVV10 and RPBE. The cycles already deposit from 423 K in optB88-vdW (solid RuO2), and only the favouring of that solid keeps this from counting. How much of it would form wasn't calculated. At 375 °C rev-vdW-DF2 favours solid RuO2 after RuOF4, by 0.37 eV an atom. The model keeps such atoms on top, for another dose to remove, so a real film may be less pure, or that solid. That rate is an upper bound, and the pressure can be several powers of ten off, so any etching, onset or end of growth there is unsure. At 150 °C in optB88-vdW the cycles don't settle, but swing, and their mean is given. Such swings need the model's uniform layer, and may not be real. Up to 400 °C the film is etched as RuOF3 (which is assumed to be as volatile as MoOF3) in only some functionals (350 to 400 °C in RPBE), so that may be their error.", "optB88-vdW": 448.0}, {"member": "HI and then H2", "note": "None up to 923 K in RPBE. The cycles already deposit from 423 K in r²SCAN+rVV10 (solid RuO2), and only the favouring of that solid keeps this from counting. How much of it would form wasn't calculated. At 375 °C rev-vdW-DF2 favours solid RuO2 after RuOF4, by 0.37 eV an atom. The model keeps such atoms on top, for another dose to remove, so a real film may be less pure, or that solid. Its outcome depends on steps whose tops weren't found. That rate is an upper bound, and the pressure can be several powers of ten off, so any etching, onset or end of growth there is unsure. Such swings need the model's uniform layer, and may not be real. Up to 400 °C the film is etched as RuF4 (which is assumed to be as volatile as RhF4) in only some functionals (350 to 400 °C in RPBE), so that may be their error.", "r²SCAN+rVV10": 448.0, "optB88-vdW": 373.0}, {"member": "N2H4", "note": "None up to 923 K in RPBE. With shared crowding, 723 K. At 375 °C rev-vdW-DF2 favours solid RuO2 after RuOF4, by 0.37 eV an atom. The model keeps such atoms on top, for another dose to remove, so a real film may be less pure, or that solid. That rate is an upper bound, and the pressure can be several powers of ten off, so any etching, onset or end of growth there is unsure. At 200 °C in r²SCAN+rVV10 the cycles don't settle, but swing, and their mean is given. Such swings need the model's uniform layer, and may not be real. Up to 400 °C the film is etched as RuOF3 (which is assumed to be as volatile as MoOF3) in only some functionals (350 to 400 °C in RPBE), so that may be their error.", "r²SCAN+rVV10": 473.0, "optB88-vdW": 448.0}, {"member": "NH3", "note": "None up to 923 K in RPBE. At 450 °C rev-vdW-DF2 favours solid RuO2 after RuOF4, by 0.34 eV an atom. The model keeps such atoms on top, for another dose to remove, so a real film may be less pure, or that solid. That rate is an upper bound, and the pressure can be several powers of ten off, so any etching, onset or end of growth there is unsure. Up to 400 °C the film is etched as RuOF3 (which is assumed to be as volatile as MoOF3) in only some functionals (350 to 400 °C in RPBE), so that may be their error. Up to 400 °C the film is etched as RuF4 (which is assumed to be as volatile as RhF4) in only some functionals (300 to 325 °C in RPBE), so that may be their error. Whether the film grows up to 400 °C in rev-vdW-DF2 is reversed if a metal atom can join or leave the film with one halogen, as at a kink.", "rev-vdW-DF2": 723.0, "optB88-vdW": 748.0}, {"member": "NH3 and then H2", "note": "None up to 923 K in RPBE. At 375 °C rev-vdW-DF2 favours solid RuO2 after RuOF4, by 0.37 eV an atom. The model keeps such atoms on top, for another dose to remove, so a real film may be less pure, or that solid. Its outcome depends on steps whose tops weren't found. That rate is an upper bound, and the pressure can be several powers of ten off, so any etching, onset or end of growth there is unsure. At 150 °C in r²SCAN+rVV10 the cycles don't settle, but swing, and their mean is given. Such swings need the model's uniform layer, and may not be real. Up to 400 °C the film is etched as RuF4 (which is assumed to be as volatile as RhF4) in only some functionals (300 to 400 °C in RPBE), so that may be their error.", "r²SCAN+rVV10": 448.0, "optB88-vdW": 423.0}, {"member": "Si2H6", "note": "With shared crowding, none. The cycles already deposit from 698 K in rev-vdW-DF2 (solid RuO2), 473 K in r²SCAN+rVV10 (solid RuO2) and 448 K in optB88-vdW (solid RuO2), and only the favouring of that solid keeps this from counting. How much of it would form wasn't calculated. That rate is an upper bound, and the pressure can be several powers of ten off, so any etching, onset or end of growth there is unsure. ", "rev-vdW-DF2": 723.0, "optB88-vdW": 748.0, "RPBE": 598.0}, {"member": "SiH(CH3)3", "note": "With shared crowding, 873 K. The cycles already deposit from 598 K in rev-vdW-DF2 (solid C), 448 K in r²SCAN+rVV10 (solid SiO2), 448 K in optB88-vdW (solid C) and 573 K in RPBE (solid C), and only the favouring of that solid keeps this from counting. How much of it would form wasn't calculated. At 400 °C rev-vdW-DF2 favours solid RuO2 after RuOF4, by 0.36 eV an atom; and C after SiH(CH3)3, by 0.85 eV an atom. The model keeps such atoms on top, for another dose to remove, so a real film may be less pure, or that solid. That rate is an upper bound, and the pressure can be several powers of ten off, so any etching, onset or end of growth there is unsure. Such swings need the model's uniform layer, and may not be real.", "rev-vdW-DF2": 673.0, "r²SCAN+rVV10": 748.0, "optB88-vdW": 723.0, "RPBE": 598.0}, {"member": "SiH4", "note": "With shared crowding, none. The cycles already deposit from 698 K in rev-vdW-DF2 (solid RuO2), 473 K in r²SCAN+rVV10 (solid RuO2) and 448 K in optB88-vdW (solid RuO2), and only the favouring of that solid keeps this from counting. How much of it would form wasn't calculated. That rate is an upper bound, and the pressure can be several powers of ten off, so any etching, onset or end of growth there is unsure. At 400 °C in rev-vdW-DF2 the cycles don't settle, but swing, and their mean is given. Such swings need the model's uniform layer, and may not be real.", "rev-vdW-DF2": 723.0, "optB88-vdW": 748.0, "RPBE": 598.0}, {"member": "Zn(C2H5)2", "note": "None up to 923 K in RPBE. With shared crowding, 873 K. The cycles already deposit from 598 K in optB88-vdW (solid C), and only the favouring of that solid keeps this from counting. How much of it would form wasn't calculated. At 375 °C rev-vdW-DF2 favours solid RuO2 after RuOF4, by 0.34 eV an atom; and C after Zn(C2H5)2, by 1.06 eV an atom. The model keeps such atoms on top, for another dose to remove, so a real film may be less pure, or that solid. In r²SCAN+rVV10 the equations couldn't be integrated at some temperatures up to 400 °C, which count as giving no growth. That rate is an upper bound, and the pressure can be several powers of ten off, so any etching, onset or end of growth there is unsure. At 375 °C in RPBE the cycles don't settle, but swing, and their mean is given. Such swings need the model's uniform layer, and may not be real. Up to 400 °C the film is etched as RuF4 (which is assumed to be as volatile as RhF4) in only some functionals (375 °C in RPBE), so that may be their error. Up to 400 °C the film is etched as RuOF3 (which is assumed to be as volatile as MoOF3) in only some functionals (400 °C in RPBE), so that may be their error.", "r²SCAN+rVV10": 923.0, "optB88-vdW": 723.0}, {"member": "chd", "note": "None up to 923 K in r²SCAN+rVV10 and RPBE. In r²SCAN+rVV10 it may lie at a temperature above 673 K whose equations couldn't be integrated. With shared crowding, none. At 600 °C rev-vdW-DF2 favours solid RuO2 after RuOF4, by 0.23 eV an atom; and C after chd, by 0.94 eV an atom. The model keeps such atoms on top, for another dose to remove, so a real film may be less pure, or that solid. That rate is an upper bound, and the pressure can be several powers of ten off, so any etching, onset or end of growth there is unsure. Up to 400 °C the film is etched as RuOF3 (which is assumed to be as volatile as MoOF3) in only some functionals (350 to 400 °C in RPBE), so that may be their error.", "rev-vdW-DF2": 873.0, "optB88-vdW": 923.0}]}, {"quantity": "the width of the film's window of self-limited growth up to 400 °C, in K (25 for each temperature in it)", "methods_and_checks": ["Our own mean-field simulations of thermal ALD on one face of the film, every 25 °C from 50 to 650 °C, with rate constants from plane-wave DFT: rev-vdW-DF2's structures and vibrations, and each functional's single points. The model has only the film's own surface and buries free carbon only where a quantity says so, so it can miss the decomposition that ends a real window. It assumes that by-products never return, so that an uphill cycle can run, that a dose of Si or B limits itself, and that just one layer of a compound film can react in a cycle, and mixes freely. It also assumes that H and a co-reactant's own species don't crowd the precursor's, though in DFT's layers they do. Many windows rest on that, so a note gives rev-vdW-DF2's value with shared crowding where it differs. Each cycle has its own list of steps, whose choice can change a carbon-bearing precursor's growth hundreds of times, and decide whether there is any. A full layer can jam, since a step's products need their whole size in it, which can give a false lack of growth. Growth can be very sensitive to those sizes: making one residue 7% smaller cut one cycle's a hundredfold, and giving fragments that differ only in H their own sizes, in place of one, moved some onsets by over 200 K, in several functionals alike. Growth counts as the film's where it's near its composition, the precursor doesn't go on depositing with its residues, and no one foreign solid stays favoured, with over one atom a nm² of its foreign elements on the face, through all the doses (in unlimited growth, the precursor's) of the last cycle, or of most of the last ones where they swing. One usually is after some dose, so a real film may be impure. Growth doesn't count as self-limited where a longer dose of the precursor, or of a co-reactant with Al or Zn, was found to raise the deposit steeply, to several layers. All four functionals put every checked deposition from a halide, a carbonyl or RuO4 too far uphill, by about half of its enthalpy's mean size, so a lack of growth, or etching, may be false even where they agree. This model missed our pass mark against published processes (70% of each outcome right, and temperatures within 50 K, better than guessing their median and 75% in order). So did an earlier version, whose cases guided its changes. It ran at its own doses, on flat faces, and is fitted to no case, but wasn't built blind to any. Growth counted, self-limited or not, at any temperature that the paper tried, unless one foreign solid stayed favoured. The figures are rev-vdW-DF2's. Its new cases are too few for a pass. Of 6 processes that grew the metal, it grew it in 3, but all of those are just old cases with one more dose. In 6 that grew an oxide or a nitride, it grew no metal, but nothing else either. For 7 precursors, its temperatures of decomposition were a mean 219 K from the published ones (42% of the absolute temperature; +162 K with its sign), or 120 K (23%; +40 K) if their carbon can become graphite, against 85 K for guessing their median. Many of the published ones are only upper bounds, and one is disputed. On the old cases, which are no test of the changes, it grew the metal in 19 of the 24 that did (RPBE in 4, and rev-vdW-DF2 in 2 if every adsorbate crowds every other), and wrongly in 3 of the 11 that didn't. It was off by 78 K (16%; +58 K) in 18 lowest reported temperatures of growth, against 47 K for guessing, and by 267 K (50%; +255 K) in 8 of decomposition, or 126 K (24%; +37 K) with graphite, against 86 K. Temperatures outside 50 to 650 °C count as those ends, and without graphite 9 of the 15 precursors didn't decompose below 650 °C. Most of the processes that grew the metal burn the ligands of Ru, Rh or Ir, and none confirms the model's growth from a chloride, or of a silicide or an aluminide. The model also missed our pass mark on published processes for Co, Cu, Ni, Pt, W and four nitrides, with no silicide or aluminide among them. They were listed beforehand, but the model was then changed after runs on closely related cycles, and a few weren't calculated. In rev-vdW-DF2 it grew the metal in 13 of 15 that did (7 if every adsorbate crowds every other, and 4 in RPBE), though two of those were only a Cu precursor's own decomposition. The count stayed at 13 until more of nitrogen's steps were added, which made it 14, but that came after these results had been seen, so the gain is no test. It grew the metal in just 2 of 12 more that had been set aside as poorer tests. It grew a conducting nitride in 2 of 10 that did, and only from 450 °C. Of 28 that gave an oxide, another nitride or nothing, it wrongly grew the conductor in 11 (4 with that crowding), and nothing in 14. With O₂ or O₃ as the only co-reactant, all 12 processes of Co, Cu, Ni and W really gave oxides, but it gave the metal in 7. It was off by a mean 122 K (23% of the absolute temperature; +89 K with its sign) in 11 lowest reported temperatures of growth, most of all on the nitrides, against 79 K for guessing their median. In 11 temperatures of decomposition, many only bounds and none on Cu or Ni, it was off by 264 K (51%; +264 K), or 135 K (26%; +84 K) with graphite, against 66 K. Those figures count as 650 °C the 2 that didn't grow below that, and the 7 that didn't decompose (1 with graphite)."], "members": [{"member": "(CH3)2NNH2", "note": "That rate is an upper bound, and the pressure can be several powers of ten off, so any etching, onset or end of growth there is unsure. Up to 400 °C the film is etched as RuOF3 (which is assumed to be as volatile as MoOF3) in only some functionals (350 to 400 °C in RPBE), so that may be their error.", "r²SCAN+rVV10": 0.0, "optB88-vdW": 0.0, "RPBE": 0.0}, {"member": "(CH3)3CNH2", "note": "That rate is an upper bound, and the pressure can be several powers of ten off, so any etching, onset or end of growth there is unsure. Up to 400 °C the film is etched as RuOF3 (which is assumed to be as volatile as MoOF3) in only some functionals (350 to 400 °C in RPBE), so that may be their error.", "r²SCAN+rVV10": 0.0, "optB88-vdW": 0.0, "RPBE": 0.0}, {"member": "Al(CH3)3", "note": "That rate is an upper bound, and the pressure can be several powers of ten off, so any etching, onset or end of growth there is unsure. ", "r²SCAN+rVV10": 0.0, "optB88-vdW": 0.0}, {"member": "AlH3(N(CH3)3)", "note": "That rate is an upper bound, and the pressure can be several powers of ten off, so any etching, onset or end of growth there is unsure. At 275 to 300 °C in rev-vdW-DF2 the cycles don't settle, but swing, and their mean is given. Such swings need the model's uniform layer, and may not be real.", "r²SCAN+rVV10": 0.0, "optB88-vdW": 0.0, "RPBE": 0.0}, {"member": "B2H6", "note": "That rate is an upper bound, and the pressure can be several powers of ten off, so any etching, onset or end of growth there is unsure. At 350 °C in rev-vdW-DF2; 150 °C in optB88-vdW the cycles don't settle, but swing, and their mean is given. Such swings need the model's uniform layer, and may not be real.", "r²SCAN+rVV10": 0.0, "optB88-vdW": 0.0}, {"member": "CH3CH(CH3)OH", "note": "That rate is an upper bound, and the pressure can be several powers of ten off, so any etching, onset or end of growth there is unsure. Up to 400 °C the film is etched as RuOF3 (which is assumed to be as volatile as MoOF3) in only some functionals (350 to 400 °C in RPBE), so that may be their error.", "r²SCAN+rVV10": 0.0, "optB88-vdW": 0.0, "RPBE": 0.0}, {"member": "CH3CH2I and then H2", "note": "At 375 °C rev-vdW-DF2 favours solid RuO2 after RuOF4, by 0.37 eV an atom; and RuO2 after CH3CH2I, by 0.32 eV an atom. The model keeps such atoms on top, for another dose to remove, so a real film may be less pure, or that solid. That rate is an upper bound, and the pressure can be several powers of ten off, so any etching, onset or end of growth there is unsure. At 150 °C in r²SCAN+rVV10 the cycles don't settle, but swing, and their mean is given. Such swings need the model's uniform layer, and may not be real. Up to 400 °C the film is etched as RuF4 (which is assumed to be as volatile as RhF4) in only some functionals (325 to 400 °C in RPBE), so that may be their error.", "RPBE": 0.0}, {"member": "CH3CH2OH", "note": "That rate is an upper bound, and the pressure can be several powers of ten off, so any etching, onset or end of growth there is unsure. At 500 °C in optB88-vdW the cycles don't settle, but swing, and their mean is given. Such swings need the model's uniform layer, and may not be real. Up to 400 °C the film is etched as RuOF3 (which is assumed to be as volatile as MoOF3) in only some functionals (350 to 400 °C in RPBE), so that may be their error.", "r²SCAN+rVV10": 0.0, "optB88-vdW": 0.0, "RPBE": 0.0}, {"member": "CH3OH", "note": "That rate is an upper bound, and the pressure can be several powers of ten off, so any etching, onset or end of growth there is unsure. Up to 400 °C the film is etched as RuF4 (which is assumed to be as volatile as RhF4) in only some functionals (325 °C in RPBE), so that may be their error. Up to 400 °C the film is etched as RuOF3 (which is assumed to be as volatile as MoOF3) in only some functionals (350 to 400 °C in RPBE), so that may be their error. Whether the film grows up to 400 °C in rev-vdW-DF2 is reversed if a metal atom can join or leave the film with one halogen, as at a kink.", "r²SCAN+rVV10": 25.0, "optB88-vdW": 25.0, "RPBE": 0.0}, {"member": "CO", "note": "At 375 °C rev-vdW-DF2 favours solid RuO2 after RuOF4, by 0.37 eV an atom. The model keeps such atoms on top, for another dose to remove, so a real film may be less pure, or that solid. That rate is an upper bound, and the pressure can be several powers of ten off, so any etching, onset or end of growth there is unsure. Up to 400 °C the film is etched as RuF4 (which is assumed to be as volatile as RhF4) in only some functionals (350 to 400 °C in RPBE), so that may be their error. At 150 °C in optB88-vdW the face grows under a layer of RuF3*, whose volatility is assumed and whose size is rough, so that growth may be false.", "RPBE": 0.0}, {"member": "H2", "note": "At 375 °C rev-vdW-DF2 favours solid RuO2 after RuOF4, by 0.37 eV an atom. The model keeps such atoms on top, for another dose to remove, so a real film may be less pure, or that solid. That rate is an upper bound, and the pressure can be several powers of ten off, so any etching, onset or end of growth there is unsure. Up to 400 °C the film is etched as RuF4 (which is assumed to be as volatile as RhF4) in only some functionals (350 to 400 °C in RPBE), so that may be their error.", "RPBE": 0.0}, {"member": "H2O", "note": "That rate is an upper bound, and the pressure can be several powers of ten off, so any etching, onset or end of growth there is unsure. Up to 400 °C the film is etched as RuO4 in only some functionals (325 °C in RPBE), so that may be their error. Up to 400 °C the film is etched as RuOF3 (which is assumed to be as volatile as MoOF3) in only some functionals (350 to 400 °C in RPBE), so that may be their error.", "r²SCAN+rVV10": 0.0, "optB88-vdW": 0.0, "RPBE": 0.0}, {"member": "HCHO", "note": "With shared crowding, 0 K. At 350 °C rev-vdW-DF2 favours solid RuO2 after RuOF4, by 0.37 eV an atom; and C after HCHO, by 0.23 eV an atom. The model keeps such atoms on top, for another dose to remove, so a real film may be less pure, or that solid. Its outcome depends on steps whose tops weren't found. That rate is an upper bound, and the pressure can be several powers of ten off, so any etching, onset or end of growth there is unsure. Up to 400 °C the film is etched as RuOF3 (which is assumed to be as volatile as MoOF3) in only some functionals (350 to 400 °C in RPBE), so that may be their error.", "RPBE": 0.0}, {"member": "HCOOH", "note": "At 375 °C rev-vdW-DF2 favours solid RuO2 after RuOF4, by 0.37 eV an atom. The model keeps such atoms on top, for another dose to remove, so a real film may be less pure, or that solid. That rate is an upper bound, and the pressure can be several powers of ten off, so any etching, onset or end of growth there is unsure. At 150 °C in optB88-vdW the cycles don't settle, but swing, and their mean is given. Such swings need the model's uniform layer, and may not be real. Up to 400 °C the film is etched as RuOF3 (which is assumed to be as volatile as MoOF3) in only some functionals (350 to 400 °C in RPBE), so that may be their error.", "r²SCAN+rVV10": 0.0, "RPBE": 0.0}, {"member": "HI and then H2", "note": "With shared crowding, 0 K. At 375 °C rev-vdW-DF2 favours solid RuO2 after RuOF4, by 0.37 eV an atom. The model keeps such atoms on top, for another dose to remove, so a real film may be less pure, or that solid. Its outcome depends on steps whose tops weren't found. That rate is an upper bound, and the pressure can be several powers of ten off, so any etching, onset or end of growth there is unsure. Such swings need the model's uniform layer, and may not be real. Up to 400 °C the film is etched as RuF4 (which is assumed to be as volatile as RhF4) in only some functionals (350 to 400 °C in RPBE), so that may be their error.", "RPBE": 0.0}, {"member": "N2H4", "note": "With shared crowding, 0 K. At 375 °C rev-vdW-DF2 favours solid RuO2 after RuOF4, by 0.37 eV an atom. The model keeps such atoms on top, for another dose to remove, so a real film may be less pure, or that solid. That rate is an upper bound, and the pressure can be several powers of ten off, so any etching, onset or end of growth there is unsure. At 200 °C in r²SCAN+rVV10 the cycles don't settle, but swing, and their mean is given. Such swings need the model's uniform layer, and may not be real. Up to 400 °C the film is etched as RuOF3 (which is assumed to be as volatile as MoOF3) in only some functionals (350 to 400 °C in RPBE), so that may be their error.", "RPBE": 0.0}, {"member": "NH3", "note": "That rate is an upper bound, and the pressure can be several powers of ten off, so any etching, onset or end of growth there is unsure. Up to 400 °C the film is etched as RuOF3 (which is assumed to be as volatile as MoOF3) in only some functionals (350 to 400 °C in RPBE), so that may be their error. Up to 400 °C the film is etched as RuF4 (which is assumed to be as volatile as RhF4) in only some functionals (300 to 325 °C in RPBE), so that may be their error. Whether the film grows up to 400 °C in rev-vdW-DF2 is reversed if a metal atom can join or leave the film with one halogen, as at a kink.", "r²SCAN+rVV10": 0.0, "optB88-vdW": 0.0, "RPBE": 0.0}, {"member": "NH3 and then H2", "note": "At 375 °C rev-vdW-DF2 favours solid RuO2 after RuOF4, by 0.37 eV an atom. The model keeps such atoms on top, for another dose to remove, so a real film may be less pure, or that solid. Its outcome depends on steps whose tops weren't found. That rate is an upper bound, and the pressure can be several powers of ten off, so any etching, onset or end of growth there is unsure. At 150 °C in r²SCAN+rVV10 the cycles don't settle, but swing, and their mean is given. Such swings need the model's uniform layer, and may not be real. Up to 400 °C the film is etched as RuF4 (which is assumed to be as volatile as RhF4) in only some functionals (300 to 400 °C in RPBE), so that may be their error.", "RPBE": 0.0}, {"member": "Si2H6", "note": "That rate is an upper bound, and the pressure can be several powers of ten off, so any etching, onset or end of growth there is unsure. ", "r²SCAN+rVV10": 0.0, "optB88-vdW": 0.0}, {"member": "SiH(CH3)3", "note": "With shared crowding, 0 K. At 400 °C rev-vdW-DF2 favours solid RuO2 after RuOF4, by 0.36 eV an atom; and C after SiH(CH3)3, by 0.85 eV an atom. The model keeps such atoms on top, for another dose to remove, so a real film may be less pure, or that solid. That rate is an upper bound, and the pressure can be several powers of ten off, so any etching, onset or end of growth there is unsure. Such swings need the model's uniform layer, and may not be real.", "r²SCAN+rVV10": 0.0, "optB88-vdW": 0.0, "RPBE": 50.0}, {"member": "SiH4", "note": "That rate is an upper bound, and the pressure can be several powers of ten off, so any etching, onset or end of growth there is unsure. At 400 °C in rev-vdW-DF2 the cycles don't settle, but swing, and their mean is given. Such swings need the model's uniform layer, and may not be real.", "r²SCAN+rVV10": 0.0, "optB88-vdW": 0.0}, {"member": "Zn(C2H5)2", "note": "With shared crowding, 0 K. At 375 °C rev-vdW-DF2 favours solid RuO2 after RuOF4, by 0.34 eV an atom; and C after Zn(C2H5)2, by 1.06 eV an atom. The model keeps such atoms on top, for another dose to remove, so a real film may be less pure, or that solid. In r²SCAN+rVV10 the equations couldn't be integrated at some temperatures up to 400 °C, which count as giving no growth. That rate is an upper bound, and the pressure can be several powers of ten off, so any etching, onset or end of growth there is unsure. At 375 °C in RPBE the cycles don't settle, but swing, and their mean is given. Such swings need the model's uniform layer, and may not be real. Up to 400 °C the film is etched as RuF4 (which is assumed to be as volatile as RhF4) in only some functionals (375 °C in RPBE), so that may be their error. Up to 400 °C the film is etched as RuOF3 (which is assumed to be as volatile as MoOF3) in only some functionals (400 °C in RPBE), so that may be their error.", "r²SCAN+rVV10": 0.0, "optB88-vdW": 0.0, "RPBE": 0.0}, {"member": "chd", "note": "That rate is an upper bound, and the pressure can be several powers of ten off, so any etching, onset or end of growth there is unsure. Up to 400 °C the film is etched as RuOF3 (which is assumed to be as volatile as MoOF3) in only some functionals (350 to 400 °C in RPBE), so that may be their error.", "r²SCAN+rVV10": 0.0, "optB88-vdW": 0.0, "RPBE": 0.0}]}]}